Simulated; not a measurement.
{"formula": "BaNi5Si3", "space_group": "Cmcm", "property": "plasma frequency and Fermi velocity", "method": {"name": "r²SCAN", "program": "The DFT code and BoltzTraP2 26.3.1", "known_error": "In our tests on 28 metals, its plasma frequencies missed the measured ones by 13% in the median and were mostly too high, most of all in the magnets Fe and FeSn, at 1.7 and 2.6 times the measured."}, "notes": ["BoltzTraP2 interpolated the bands from 949 irreducible k-points. The sums over the Fermi surface are at 300 K, without spin–orbit coupling. The plasma frequency is Drude's, unscreened. All electrons are taken to have one mean free path λ, which isn't calculated. Correlations that make electrons heavier are left out."], "values": {"plasma_frequency_eV": 2.81, "rms_fermi_velocity_1e5_m_per_s": 3.05, "resistivity_times_mean_free_path_1e-16_ohm_m2": 20.4, "lowest_plasma_frequency_eV": 2.47, "highest_plasma_frequency_eV": 3.33, "resistivity_times_mean_free_path_along_best_axis_1e-16_ohm_m2": 14.8, "resistivity_times_mean_free_path_along_worst_axis_1e-16_ohm_m2": 26.9}, "structure": {"cell": {"a": 3.691, "b": 11.953, "c": 11.902}, "sites": [["Ba", "4c", 0, 0.168, 0.25], ["Ni", "4a", 0, 0, 0], ["Ni", "8f", 0, 0.1944, 0.5613], ["Ni", "8f", 0, 0.4491, 0.1446], ["Si", "4c", 0, 0.8972, 0.25], ["Si", "8f", 0, 0.3828, 0.5311]], "relaxed_in": "r²SCAN", "starting_structure": "a guess, made by putting other elements into a known structure and scaling its cell"}, "ground_state": {"method": "r²SCAN", "program": "dft", "energy_above_hull_meV_per_atom": 2, "magnetic_order": "none"}, "notes_on_the_results": {"notes": ["The plasma frequency is 3.33 eV along a, 2.53 along c and 2.47 along b, with a root mean square of 2.81. On their own k-mesh, these sums have 0.47 states per eV and atom at the Fermi level.", "The resistivity times λ is 14.8 × 10⁻¹⁶ Ω m² along a, 23.7 along c and 26.9 along b, with a harmonic mean of 20.4."]}, "run_times": {"this_property": ["r²SCAN single point with band energies, 8 runs (18 atoms, 192 k-points): from 16 s (bands at 68 k-points) to 54 s (bands at 320 k-points) on 16 vCPUs (AMD EPYC), summing to 4.9 min.", "BoltzTraP2, band interpolation and Boltzmann transport, 4 runs (18 atoms): from 4 s (8 bands, 68 irreducible k-points) to 6 s (9 bands, 949 irreducible k-points) on 4 vCPUs (Intel Xeon), summing to 18 s.", "Together these used 80 vCPU-minutes."]}}